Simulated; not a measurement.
{"formula": "Zr6RuCl15", "space_group": "Im-3m", "property": "a calculation that gave no result", "of": {"calculation": "magnetocrystalline anisotropy", "settings": {"functional": "r2SCAN", "self-consistent": false}}, "method": {"name": "magnetocrystalline anisotropy, for the crystal as relaxed in r²SCAN+rVV10", "program": "dft"}, "notes": ["The remaining notes are on the crystal's structure and ground state.", "Without a U, r²SCAN+rVV10 can turn an insulating oxide or halide with moments into a metal.", "r²SCAN+rVV10 can give a metal moments that are too large, or that the real one lacks, and can choose the wrong order."], "caution": "The crystal's structure or ground state is in some doubt; see the notes after the results.", "structure": {"cell": {"a": 10.279}, "sites": [["Zr", "12e", 0.2461, 0, 0], ["Ru", "2a", 0, 0, 0], ["Cl", "6b", 0, 0.5, 0.5], ["Cl", "24h", 0, 0.2491, 0.2491]], "relaxed_in": "r²SCAN+rVV10", "starting_structure": "a guess, made by putting other elements into another crystal's structure, and relaxing or resizing it with learned potentials"}, "ground_state": {"method": "r²SCAN+rVV10", "program": "dft", "energy_above_hull_meV_per_atom": 0, "magnetic_order": "ferromagnetic", "kind_of_order_is_decided_in_this_method": false}, "notes_on_the_results": {"notes": ["No orbital moments are given, since the spins' response to spin–orbit coupling could not be solved. By its cubic symmetry the crystal has no anisotropy of second order.", "The remaining notes are on the crystal's structure and ground state.", "The magnetic order is undecided, since the lowest states are too close to rank with confidence.", "The ground state's Fermi level lies about 0.2 eV below a gap of about 1.1 eV, with 1 hole between them for every 22 atoms."]}, "run_times": {"this_calculation": ["r²SCAN single point with force-theorem magnetic anisotropy, stopped by an error (22 atoms, 5×5×5 k-mesh, spin-polarised): 59 s on 16 vCPUs (Intel Xeon)."]}}